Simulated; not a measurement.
{"material": "P4/mbm Hf₃Ge₂(100) on Cmce Ta₃I₇(001)", "family": "metals on semiconductors and insulators", "design": {"substrate": "Ta3I7", "film": "Hf3Ge2", "fit": 1}, "method": "One abrupt interface between two stoichiometric slabs in vacuum, at 0 K, with the film strained to the substrate. Indices are on the axes of each space group's standard setting. Each crystal was relaxed beforehand in r²SCAN+rVV10 in VASP. The learned potential PET-MAD ranked its faces and endings, and with D3 chose the arrangement, and but for magnetic metals and some other magnets set the film's thinning and inner displacements and each slab's far face, which DFT holds as they are. r²SCAN+rVV10 in our DFT code (PAW, 480 eV, dipole correction) relaxed up to 6 Å on each side of the interface, and the same atoms of each slab alone, for up to three pairs of endings. The values are those of the pair with the highest work of separation less the cost of its two cuts, which is the potential's less what the bare slabs gain in DFT. Band edges are those of the unstrained bulk crystals in HSE06, plus any spin–orbit shift from r²SCAN in VASP, lined up by the atoms' potentials in each slab's middle, and followed to the interface along any field there.", "check_against_measurements": {"summary": "The barriers were compared with published measurements on 249 pairs, whatever face was measured and with a pair's two barriers related by its measured gap, and were 0.45 eV off for electrons and 0.53 for holes (root mean square), with the largest misses on wide gaps. Their differences between two substrates under one metal beat predicting none, though for electrons only narrowly without the gaps of over 5 eV, but those between two metals on one substrate didn't: they were 0.44 eV off against 0.38, though 70% of those measured at 0.2 eV or more had the right sign. The works were compared with those of 62 pairs, mostly from liquid drops on ceramics or glass and then raised by 28% (the median by which the solid metals' calculated surface energies exceed their liquids' measured surface tensions), and were 0.76 J/m² too high on average, most of all on nitrides, SiC and diamond, and their differences were worse than predicting none (1.04 against 0.54 J/m²). The dipole is unchecked. Where two metals' barriers were calculated to differ by 0.65 eV or more, the measured difference was typically a third of that, so a ranking of metals is the calculation's, and may not hold in real contacts. The 25 electron barriers that were calculated at 0.6 eV or less, with 1.5 eV or more for holes, were 0.5 eV too low on average. About a fifth of the library was added after this comparison: most of its magnets, ordered alloys and semimetals, every crystal of over 24 atoms, and those with Pr, Nd or a noble gas. Eleven electron barriers with those metals, seven of them Cr's, were then 0.77 eV off, or 0.43 without Cr on BN, which was 2.2 eV too low. Three more were stopped unfinished.", "properties": {"electron barrier": {"bar": "missed, with an error in a change of substrate of 0.63 eV, against a bar of 0.40 and 1.31 for predicting no change", "least_change_taken_as_resolved": "0.65 eV"}, "hole barrier": {"bar": "missed, with an error in a change of substrate of 0.80 eV, against a bar of 0.40 and 1.71 for predicting no change", "least_change_taken_as_resolved": "0.8 eV"}}, "failed": {"a barrier's change between two metals on one substrate": "an error of 0.44 eV, against a bar of 0.40 and 0.38 for predicting no change", "work of separation": "an error in a change of 1.04 J/m², against a bar of 0.45 and 0.54 for predicting no change"}}, "known_limit": "Against measurements of liquid metals on crystals with a gap, this method's works of separation did worse than predicting no change. They are those of ideal, clean faces, and can be many times the measured ones, above all on diamond, SiC and nitrides.", "warnings": ["Only those faces of Ta₃I₇ that have small cells were tried, so it may have one of lower energy.", "Nothing tests how far the two crystals would react in time, or whether this interface could be grown. Other faces, endings or oxygen contents can give very different values."], "caution": "Some of these results are doubtful; see the notes after them.", "substrate": {"formula": "Ta3I7", "space_group": "Cmce", "lattice_lengths_A": [15.132, 14.595, 12.597], "face": "(001)", "cells_in_the_ending": 1, "outer_planes_before_relaxing": "I₂, I₂ at 0.3 Å, Ta₂ at 2.0 Å, Ta at 2.4 Å (the cut goes through a plane of I₅, and leaves it partly filled, with I₂)", "on_the_relaxed_bare_face": "each element's outermost atom lies at a depth of 0.0 Å for I and 2.0 Å for Ta", "hse06_gap_eV": 1.24, "r2scan_rvv10_gap_without_spin_orbit_coupling_eV": 0.93, "spin_orbit_coupling_included": true, "bare_ionisation_energy_eV": 5.57, "bare_electron_affinity_eV": 4.32}, "film": {"formula": "Hf3Ge2", "space_group": "P4/mbm", "lattice_lengths_A": [7.088, 7.088, 3.684], "face": "(100)", "cells_in_the_ending": 1, "outer_planes_before_relaxing": "Hf, HfGe at 1.1 Å, HfGe at 2.5 Å", "on_the_relaxed_bare_face": "each element's outermost atom lies at a depth of 0.0 Å for Hf and 0.7 Å for Ge", "note": "The lattice lengths are the unstrained crystal's, and the bare levels the strained film's.", "bare_work_function_eV": 3.46}, "fit": "4 cells of Hf₃Ge₂(100) on 1 of Ta₃I₇(001), with [012] along [1-10], in 110.4 Å² and 160 atoms; the film is strained by +2.9% and +2.7% in the plane and −1.5% along its normal", "values": {"electron_barrier_eV": 0.47, "hole_barrier_eV": 0.77, "work_of_separation_J_per_m2": 0.93, "shortest_distance_across_A": 2.93, "interface_dipole_eV": -1.34}, "standard_errors": {}, "definitions": {"electron_barrier_eV": "The substrate's conduction edge less the Fermi level.", "hole_barrier_eV": "The Fermi level less the substrate's valence edge.", "work_of_separation_J_per_m2": "The energy to part the interface into two relaxed slabs, with the film still strained.", "shortest_distance_across_A": "The shortest distance between an atom of the substrate and one of the film.", "interface_dipole_eV": "How far joining raises the film's levels against the substrate's, from where a common vacuum level puts them."}, "search": ["the learned potential PET-MAD, with D3's dispersion, relaxed 32 placings of 2 pairs of endings, and has a work of separation of 0.96 J/m² for this one", "Ta₃I₇ ends, before relaxing and in one cell of its face, in I₂, I₂ at 0.3 Å, Ta₂ at 2.0 Å, Ta at 2.4 Å (the cut goes through a plane of I₅, and leaves it partly filled, with I₂)", "Hf₃Ge₂ ends, before relaxing and in one cell of its face, in Hf, HfGe at 1.1 Å, HfGe at 2.5 Å"], "other_endings": ["in the same DFT with Hf₃Ge₂ ending in HfGe, HfGe at 1.6 Å, Hf at 2.6 Å, which ranks 0.46 J/m² behind: electron barrier 0.57 eV, hole barrier 0.67 eV, dipole −0.70 eV and work of separation 0.48 J/m², with a bare work function of 4.19 eV for Hf₃Ge₂ and Hf–I nearest across (its joined cell's furthest atom, of I, moved 2.25 Å; less sure, for a rearranged joined cell and the start of a reaction or of mixing)"], "bonding": "shortest distance across 2.93 Å (Hf–I, the film's atom first); contacts within 1.17 times their covalent radii and 0.7 Å of both atoms' shortest: Hf–I 8.2 per nm² at 2.93–3.56 Å", "structure": {"cell_A": [[10.512, 0.0, 0.0], [0.38, 10.505, 0.0], [0.0, 0.0, 53.76]], "symbols": "I I I I Ta Ta Ta I I I I I I Ta Ta Ta I I I I I I I I Ta Ta Ta I I I I I I Ta Ta Ta I I I I I I I I Ta Ta Ta I I I I I I Ta Ta Ta I I I I I I I I Ta Ta Ta I I I I I I Ta Ta Ta I I I I Ge Hf Hf Ge Hf Ge Hf Hf Ge Hf Ge Hf Hf Ge Hf Ge Hf Hf Ge Hf Ge Hf Hf Ge Hf Ge Hf Hf Ge Hf Ge Hf Hf Ge Hf Ge Hf Hf Ge Hf Ge Hf Hf Ge Hf Ge Hf Hf Ge Hf Ge Hf Hf Ge Hf Ge Hf Hf Ge Hf Ge Hf Hf Ge Hf Ge Hf Hf Ge Hf Ge Hf Hf Ge Hf Ge Hf Hf Ge Hf", "substrate_atoms": 80, "positions_from_the_learned_potential_A": [[1.86, 9.15, 6.61], [9.62, 6.6, 6.8], [0.45, 2.34, 6.94], [8.55, 10.26, 6.93], [10.33, 8.82, 8.6], [1.57, 0.48, 8.7], [9.44, 1.11, 9.04], [1.39, 6.82, 9.79], [4.07, 9.45, 9.7], [8.09, 7.81, 9.95], [2.85, 2.67, 9.9], [9.53, 3.7, 10.14], [6.85, 1.13, 10.17], [1.44, 9.4, 10.88], [0.56, 1.66, 11.3], [9.22, 9.99, 11.29], [4.08, 6.67, 12.91], [10.53, 8.2, 12.99], [2.31, 0.28, 12.99], [1.29, 4.11, 13.11], [6.74, 9.36, 13.11], [5.09, 2.95, 13.24], [7.76, 5.53, 13.24], [9.14, 1.42, 13.31], [6.01, 6.9, 14.94], [3.78, 4.75, 14.94], [6.51, 4.15, 15.34], [4.47, 8.95, 16.09], [1.78, 6.36, 16.09], [8.25, 7.95, 16.26], [2.65, 2.55, 16.26], [6.42, 1.55, 16.44], [9.11, 4.14, 16.44], [4.38, 6.36, 17.18], [4.88, 3.61, 17.59], [7.11, 5.76, 17.59], [1.75, 9.08, 19.21], [5.81, 7.55, 19.29], [3.13, 4.98, 19.29], [9.6, 6.4, 19.41], [4.15, 1.14, 19.41], [0.36, 2.3, 19.53], [8.58, 10.23, 19.53], [6.82, 3.83, 19.61], [10.33, 8.86, 21.24], [1.66, 0.51, 21.24], [9.45, 1.1, 21.64], [1.36, 6.81, 22.39], [4.04, 9.39, 22.39], [8.09, 7.8, 22.56], [2.8, 2.7, 22.56], [9.53, 3.7, 22.74], [6.85, 1.11, 22.74], [1.44, 9.4, 23.48], [0.57, 1.64, 23.89], [9.23, 10.0, 23.89], [4.08, 6.67, 25.51], [10.53, 8.2, 25.59], [2.31, 0.28, 25.59], [1.29, 4.11, 25.71], [6.74, 9.36, 25.71], [5.09, 2.95, 25.83], [7.76, 5.53, 25.83], [9.14, 1.42, 25.91], [6.01, 6.95, 27.5], [3.73, 4.74, 27.5], [6.48, 4.17, 27.94], [4.44, 9.05, 28.69], [1.69, 6.4, 28.66], [8.26, 8.0, 29.02], [2.61, 2.51, 28.97], [6.37, 1.57, 29.19], [9.09, 4.19, 29.21], [4.36, 6.37, 29.56], [4.86, 3.74, 30.07], [6.95, 5.76, 30.08], [5.8, 7.6, 32.04], [2.96, 4.96, 31.95], [1.84, 0.63, 32.58], [6.76, 3.88, 32.31], [9.72, 6.12, 47.15], [9.67, 3.45, 46.7], [7.34, 5.86, 45.8], [1.69, 3.55, 45.64], [10.32, 5.51, 44.55], [8.44, 7.45, 43.72], [0.12, 2.45, 43.45], [8.1, 5.08, 42.33], [0.47, 4.82, 42.02], [7.78, 8.13, 41.11], [9.65, 6.19, 40.21], [9.8, 3.31, 39.9], [7.27, 5.93, 38.82], [1.68, 3.56, 38.54], [10.31, 5.49, 37.62], [8.45, 7.41, 36.71], [0.12, 2.45, 36.42], [8.17, 5.04, 35.4], [0.46, 4.83, 34.99], [7.79, 8.23, 34.19], [7.0, 3.5, 47.15], [6.94, 0.83, 46.7], [4.62, 3.24, 45.8], [9.48, 0.92, 45.64], [7.59, 2.88, 44.55], [5.72, 4.83, 43.72], [8.29, 10.33, 43.45], [5.38, 2.45, 42.33], [8.26, 2.19, 42.02], [5.06, 5.51, 41.11], [6.93, 3.57, 40.21], [7.08, 0.69, 39.9], [4.55, 3.31, 38.82], [9.47, 0.94, 38.54], [7.6, 2.89, 37.62], [5.75, 4.82, 36.67], [8.29, 10.31, 36.46], [5.41, 2.42, 35.41], [8.26, 2.16, 35.04], [4.95, 5.51, 34.14], [4.27, 0.87, 47.15], [4.6, 8.7, 46.7], [1.89, 0.61, 45.8], [7.14, 8.8, 45.64], [4.87, 0.25, 44.55], [2.99, 2.2, 43.72], [5.57, 7.7, 43.45], [3.04, 10.33, 42.33], [5.91, 10.07, 42.02], [2.34, 2.88, 41.11], [4.21, 0.94, 40.21], [4.74, 8.57, 39.9], [1.83, 0.68, 38.82], [7.11, 8.81, 38.55], [4.87, 0.25, 37.63], [3.01, 2.15, 36.65], [5.56, 7.72, 36.42], [3.13, 10.23, 35.38], [5.91, 10.11, 35.0], [2.42, 3.08, 34.18], [1.93, 8.75, 47.15], [1.88, 6.08, 46.7], [10.06, 8.49, 45.8], [4.41, 6.17, 45.64], [2.53, 8.13, 44.55], [0.65, 10.08, 43.72], [2.85, 5.08, 43.45], [0.31, 7.71, 42.33], [3.19, 7.45, 42.02], [10.13, 0.25, 41.11], [1.86, 8.82, 40.21], [2.02, 5.94, 39.9], [10.0, 8.56, 38.83], [4.4, 6.2, 38.54], [2.53, 8.13, 37.63], [0.7, 10.05, 36.66], [2.86, 5.07, 36.44], [0.31, 7.67, 35.38], [3.16, 7.44, 35.01], [9.91, 0.13, 34.2]], "relaxed_positions_A": [[1.86, 9.15, 6.61], [9.62, 6.6, 6.8], [0.45, 2.34, 6.94], [8.55, 10.26, 6.93], [10.33, 8.82, 8.6], [1.57, 0.48, 8.7], [9.44, 1.11, 9.04], [1.39, 6.82, 9.79], [4.07, 9.45, 9.7], [8.09, 7.81, 9.95], [2.85, 2.67, 9.9], [9.53, 3.7, 10.14], [6.85, 1.13, 10.17], [1.44, 9.4, 10.88], [0.56, 1.66, 11.3], [9.22, 9.99, 11.29], [4.08, 6.67, 12.91], [10.53, 8.2, 12.99], [2.31, 0.28, 12.99], [1.29, 4.11, 13.11], [6.74, 9.36, 13.11], [5.09, 2.95, 13.24], [7.76, 5.53, 13.24], [9.14, 1.42, 13.31], [6.01, 6.9, 14.94], [3.78, 4.75, 14.94], [6.51, 4.15, 15.34], [4.47, 8.95, 16.09], [1.78, 6.36, 16.09], [8.25, 7.95, 16.26], [2.65, 2.55, 16.26], [6.42, 1.55, 16.44], [9.11, 4.14, 16.44], [4.38, 6.36, 17.18], [4.88, 3.61, 17.59], [7.11, 5.76, 17.59], [1.75, 9.08, 19.21], [5.81, 7.55, 19.29], [3.13, 4.98, 19.29], [9.6, 6.4, 19.41], [4.15, 1.14, 19.41], [0.36, 2.3, 19.53], [8.58, 10.23, 19.53], [6.82, 3.83, 19.61], [10.33, 8.86, 21.24], [1.66, 0.51, 21.24], [9.45, 1.1, 21.64], [1.36, 6.81, 22.39], [4.04, 9.39, 22.39], [8.09, 7.8, 22.56], [2.8, 2.7, 22.56], [9.53, 3.7, 22.74], [6.85, 1.11, 22.74], [1.44, 9.4, 23.48], [0.57, 1.64, 23.89], [9.23, 10.0, 23.89], [4.08, 6.67, 25.51], [10.53, 8.2, 25.59], [2.31, 0.28, 25.59], [1.29, 4.11, 25.71], [6.74, 9.36, 25.71], [5.09, 2.95, 25.83], [7.76, 5.53, 25.83], [9.14, 1.42, 25.91], [6.04, 6.99, 27.49], [3.69, 4.72, 27.48], [6.46, 4.2, 27.94], [4.48, 9.08, 28.73], [1.66, 6.37, 28.7], [8.29, 8.01, 29.03], [2.61, 2.5, 28.98], [6.36, 1.62, 29.21], [9.05, 4.2, 29.21], [4.39, 6.34, 29.42], [4.85, 3.78, 30.13], [6.94, 5.8, 30.13], [5.84, 7.61, 32.11], [2.93, 4.88, 32.0], [1.83, 0.6, 32.59], [6.76, 3.92, 32.35], [9.71, 6.11, 47.2], [9.65, 3.44, 46.75], [7.33, 5.85, 45.85], [1.68, 3.53, 45.69], [10.3, 5.49, 44.6], [8.43, 7.44, 43.77], [0.11, 2.44, 43.5], [8.09, 5.06, 42.38], [0.46, 4.81, 42.07], [7.77, 8.12, 41.16], [9.64, 6.18, 40.26], [9.79, 3.3, 39.95], [7.27, 5.91, 38.85], [1.66, 3.55, 38.58], [10.32, 5.51, 37.65], [8.43, 7.42, 36.75], [0.11, 2.45, 36.46], [8.18, 5.03, 35.42], [0.47, 4.82, 35.03], [7.8, 8.22, 34.24], [6.99, 3.48, 47.2], [6.93, 0.81, 46.75], [4.6, 3.22, 45.85], [9.47, 0.91, 45.69], [7.58, 2.86, 44.6], [5.7, 4.81, 43.77], [8.28, 10.32, 43.5], [5.37, 2.44, 42.38], [8.25, 2.18, 42.07], [5.05, 5.49, 41.16], [6.92, 3.55, 40.26], [7.07, 0.67, 39.95], [4.55, 3.29, 38.85], [9.45, 0.93, 38.59], [7.57, 2.87, 37.64], [5.73, 4.82, 36.69], [8.29, 10.3, 36.51], [5.38, 2.41, 35.43], [8.26, 2.15, 35.06], [4.9, 5.47, 34.18], [4.26, 0.85, 47.2], [4.59, 8.69, 46.75], [1.88, 0.6, 45.85], [7.13, 8.79, 45.69], [4.86, 0.24, 44.6], [2.98, 2.19, 43.77], [5.56, 7.69, 43.5], [3.02, 10.32, 42.38], [5.9, 10.06, 42.07], [2.33, 2.87, 41.16], [4.19, 0.93, 40.26], [4.73, 8.55, 39.95], [1.83, 0.66, 38.84], [7.1, 8.8, 38.59], [4.87, 0.24, 37.66], [2.99, 2.14, 36.7], [5.55, 7.71, 36.46], [3.11, 10.23, 35.39], [5.91, 10.07, 35.03], [2.4, 3.02, 34.22], [1.92, 8.73, 47.2], [1.87, 6.06, 46.75], [10.05, 8.48, 45.85], [4.4, 6.16, 45.69], [2.52, 8.12, 44.6], [0.64, 10.06, 43.77], [2.84, 5.06, 43.5], [0.3, 7.69, 42.38], [3.18, 7.43, 42.07], [10.12, 0.24, 41.16], [1.85, 8.81, 40.26], [2.0, 5.93, 39.95], [9.99, 8.54, 38.87], [4.39, 6.19, 38.58], [2.5, 8.11, 37.65], [0.67, 10.05, 36.71], [2.85, 5.05, 36.5], [0.28, 7.65, 35.37], [3.15, 7.43, 35.05], [9.96, 0.17, 34.25]], "largest_force_eV_per_A": 0.052}, "notes_on_the_results": {"warnings": ["Ta₃I₇'s bare levels, and so the dipole, are those of its partly filled plane, and may be far from a real surface's. So may the line-up, where the crystals hardly bond.", "The joined cell has rearranged, moving an atom of I in Ta₃I₇ by 2.5 Å, and another search could end elsewhere.", "The crystals have begun to react or mix, and the values include that. These atoms have lost at least half of their shortest bonds to their own crystal, and are bonded to the other: 1 I of Ta₃I₇ (from Ta to Hf)."]}, "run_times": ["structure search with the learned potential PET-MAD and D3 (160 atoms): 279 s on 16 vCPUs (AMD EPYC).", "r²SCAN+rVV10 potentials and edges of a bulk crystal in our DFT code (40 atoms): 30 s on 16 vCPUs (Intel Xeon).", "HSE06 band edges of a bulk crystal in our DFT code (40 atoms): 36 s on 60 vCPUs (AMD EPYC).", "r²SCAN+rVV10 relaxation of a slab in our DFT code, 5 runs (80 to 160 atoms): 149 to 1,477 s each on 16 vCPUs (AMD EPYC, Intel Xeon).", "r²SCAN+rVV10 single point of a slab in our DFT code, 2 runs (160 atoms): 666 to 775 s each on 60 vCPUs (Intel Xeon).", "r²SCAN+rVV10 single point of a slab in our DFT code, 3 runs (80 atoms): 178 to 265 s each on 16 vCPUs (AMD EPYC, Intel Xeon)."]}